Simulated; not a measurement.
{"film": "amorphous In–Zn oxide (In:Zn = 1:5)", "defect": "an oxygen vacancy", "series": "Oxygen vacancies in amorphous In–Zn oxide (In:Zn = 1:5), from site to site", "method": "Plane-wave PAW DFT in our DFT code, at the one k-point (¼, ¼, ¼) and at the film's own fixed lattice. r²SCAN found the structures, with the middle of a smooth cutoff at 330 eV in the searches and then at 540 eV. HSE06, DD-PBE0 and HISS are single points at those structures, at 510 eV. DD-PBE0 has 1/ε∞ = 0.253 of exact exchange, by the film's calculated ε∞, and HISS is a double range-separated hybrid. An even number of electrons was relaxed without spin, and then tested for a lower magnetic state in r²SCAN, but in the hybrids only at saddles with a narrow gap. \"HSE06, relaxed\" is no single point, but has each structure converged again in HSE06. At each charge DFT relaxed starting structures about the site, and for a full shell that stayed there a learned potential proposed more. The lowest form at the site was taken, which needn't be the lowest in the cell. Where hops were searched, it then settled, step by step, into any lower minimum that it reaches with its electrons kept, either over less than 0.2 eV or, if that minimum is no hop away, by a way no higher than its lowest hop. Values are for the settled form unless they say otherwise. A vacancy lies at that O site of the perfect film which is left over when all O are matched to those by the least movement, so it can move while trapped electrons stay on some of the same metals. An ionised one often settles at another site, and its main level then includes that move. Annealing, which wasn't done, would let an ionised one find lower sites and the glass close up further about it, and so raise its levels. A hop moves an O or H by over 1.5 Å to another site, or changes what an H is bonded to. It keeps any trapped electrons at every minimum and saddle on its way, and in r²SCAN has a barrier back of at least 0.15 eV. Its barrier is r²SCAN's highest saddle over the start, with no zero-point energy or correction for images. Where it has several, those within 0.1 eV of that one were tested too, and some lower ones, as where its prefactor is large. Its rate adds the waiting time over any of them that lengthens the wait by a quarter or more in some method. An untested one may still be the slowest. A rate is along that one way, and counts no time in any minimum but the start. A hop's end may fall further. A single hop may be undone, so these aren't the activation energies of diffusion. Climbing-image nudged elastic bands (NEBs) ran towards the likeliest neighbouring minima. A saddle was sought at each hump, and any that converged was relaxed down both sides, until saddles, or NEBs with no hump, joined the two ends, or a few rounds had run. The lowest hops found are given, with each sort of end in turn. Rates are from harmonic transition-state theory with quantum modes and no thermal expansion, times Skodje and Truhlar's tunnelling factor for a parabolic barrier. A prefactor is one saddle's rate divided by exp(−barrier/kT), so it includes the zero-point energy, which the barrier leaves out. Every method's rate has r²SCAN's prefactor, in which any other mode within 15 cm⁻¹ of zero counts as 15. The modes are the whole cell's, at the lower cutoff. Structures and charges are r²SCAN's. In, Ga and Zn count as bonded to O within 2.65, 2.35 and 2.5 Å, and to H within 2.45, 2.2 and 2.25. A bond to O is broken or made if it passes that by 0.15 Å on both sides. Coordinates are in Å from the O, the vacant site, the H or the middle of two H.", "film's_making": "The film is modelled by 6 cubic, periodic and stoichiometric cells of 150 atoms, with no surface and no hydrogen of their own. A learned potential cooled each from a melt, at 30 K/ps from 1,900 to 700 K, at no pressure. Most compositions were cooled more slowly, but those like this one then tend to crystallise. 2 more of this film's cells were dropped for beginning to crystallise. r²SCAN relaxed the cells to zero pressure, though a cube keeps a shear stress of about 1 GPa, and aged them: it put a vacancy (neutral, and +2) or a proton at each O, or a hydride beside each metal atom, relaxed, undid that and relaxed again, and kept any form that was over 0.04 eV lower with no O–O or metal–metal bond. A wider search can still find lower ones. A sputtered or ALD film isn't made so, and its structure may differ.", "known_errors": "At 34 sites r²SCAN's search was repeated with twice the effort and another seed. Of their 50 lowest barriers, 37 stayed within 0.05 eV. The rest moved by a median of 24%, and three several-fold, mostly as the defect began in another form. At the full cutoff and with opposite finite differences, 12 hops' r²SCAN prefactors moved by 0.08 of a decade (root mean square; 20%), but the harmonic approximation itself wasn't tested. Converged again in cells eight times as large, in r²SCAN at the lower cutoff, 61 barriers moved by 0.10 eV (root mean square; 12% of their mean), and most where the defect rearranges the film widely. Nine more had saddles whose filled level lay over r²SCAN's conduction edge or within 0.3 eV of it, and at least four of those ionised. Even with their electrons kept at the defect, the nine fell by 25% on average (17% in HSE06 at those structures), and two by over 75%. At the same structures, 31 r²SCAN barriers differed in VASP by 0.05 eV (root mean square; 6%). Against the RPA at the same structures, 36 barriers of defects with H were on average 12% lower in r²SCAN, and 7 to 8% in HSE06 and DD-PBE0, while HISS's scattered by 12%. For 24 of bare vacancies, the root mean square difference was 5% in HSE06 and DD-PBE0, 10% in r²SCAN and 14% in HISS. ", "lab_check": "We found no measured barrier or rate that is known to be this defect's, so these values are unchecked. Models of films' anneals and transistors' drift that were built on like calculations have missed their tests against measurements.", "cell": {"atoms": "In12 Zn60 O78", "side_Å": 12.24, "film's_density_g/cm³": 5.92}, "site": "cell 3, site 88 (InZn3), an O that was chosen at random, apart from its cell's others", "charges": [{"charge": "+2", "start": {"vacant_O_site_in_the_perfect_film,_which_isn't_the_chosen_one": {"its_metals_(and_how_many_O_each_has)": "Zn at 1.88 Å (4 O), Zn at 1.94 Å (4 O), Zn at 2.02 Å (4 O), Zn at 2.03 Å (5 O)", "Bader_charge_e": -1.27, "electron's_potential_energy_over_the_mean_at_O_eV": -0.07}}, "search": "19 relaxations at neighbouring places, 72 NEBs and 74 saddles, after pooling with another search in this cell", "hops": [{"hop": "the vacancy moves", "saddles_on_the_way": 5, "at_the_highest": "a rearrangement on the way", "film's_change": {"furthest_move": "O by 1.86 Å", "move_over_0.5_Å": "7 O and 6 Zn", "bonds_broken": "9 Zn–O", "bonds_made": "2 In–O and 7 Zn–O"}, "saddle": {"its_unstable_mode_moves_most": "O", "moving_O's_metals": "Zn at 1.94 Å (4 O), Zn at 1.96 Å (4 O), Zn at 1.98 Å (4 O), Zn at 2.37 Å (3 O)", "atoms_within_3.5_Å_of_the_moving_O_xyz": "O 0.00 0.00 0.00; Zn 1.71 -0.19 -0.90; Zn -0.74 -1.46 1.08; Zn -1.36 1.11 -0.92; Zn -0.75 -1.39 -1.77; Zn 0.85 1.02 2.27; O -2.32 -0.47 -1.90; O 0.70 -2.75 1.32; O -1.97 -0.68 2.40; Zn -2.37 1.14 1.85; O 2.65 -1.79 -0.36; O -0.73 2.08 2.42; O 1.26 -0.15 -3.02; O -0.92 1.87 -2.63; O 2.90 1.32 -1.18; O -2.89 1.80 0.04; O -2.29 -2.51 0.46; O 0.38 -2.81 -1.97", "imaginary_wavenumber_cm⁻¹": 106}, "end": {"metals_about_the_emptied_site": "Zn4"}, "end_over_the_start_eV": {"r²SCAN": 0.45, "HSE06": 0.53, "DD-PBE0": 0.53, "HISS": 0.49, "HSE06, relaxed": 0.53}, "barrier_eV": {"r²SCAN": 0.82, "HSE06": 0.84, "DD-PBE0": 0.84, "HISS": 0.88, "HSE06, relaxed": 0.84}, "barrier's_range_across_methods": {"eV": 0.06, "percent_of_their_mean": 7}, "zero-point_change_eV": -0.01, "rates": {"100 °C": {"prefactor_THz": 12.0, "log10_of_the_rate_per_second": {"r²SCAN": 2.0, "HSE06": 1.8, "DD-PBE0": 1.7, "HISS": 1.2, "HSE06, relaxed": 1.7}, "range_in_decades": 0.8}, "250 °C": {"prefactor_THz": 12.0, "log10_of_the_rate_per_second": {"r²SCAN": 5.2, "HSE06": 5.0, "DD-PBE0": 5.0, "HISS": 4.6, "HSE06, relaxed": 5.0}, "range_in_decades": 0.6}, "400 °C": {"prefactor_THz": 12.0, "log10_of_the_rate_per_second": {"r²SCAN": 7.0, "HSE06": 6.8, "DD-PBE0": 6.8, "HISS": 6.5, "HSE06, relaxed": 6.8}, "range_in_decades": 0.4}}}, {"hop": "the vacancy moves", "saddles_on_the_way": 2, "film's_change": {"furthest_move": "O by 1.89 Å", "move_over_0.5_Å": "2 O and 3 Zn", "bonds_broken": "1 In–O and 5 Zn–O", "bonds_made": "6 Zn–O"}, "saddle": {"its_unstable_mode_moves_most": "O", "moving_O's_metals": "Zn at 1.83 Å (4 O), Zn at 1.92 Å (4 O), In at 2.48 Å (6 O)", "atoms_within_3.5_Å_of_the_moving_O_xyz": "O 0.00 0.00 0.00; Zn -0.76 -1.37 -0.94; Zn 0.92 1.68 -0.20; In 1.95 -0.82 1.30; O 0.21 -1.39 2.25; Zn -1.46 -0.56 2.18; Zn -2.14 1.69 -0.20; O 2.09 1.28 1.47; O -0.67 2.82 -0.81; O -2.59 0.91 1.54; O -0.51 -1.08 -2.92; O 2.32 1.49 -1.58; O -0.47 -3.38 -0.07; Zn 3.03 -0.44 -1.67", "imaginary_wavenumber_cm⁻¹": 151}, "end": {"metals_about_the_emptied_site": "InZn4"}, "end_over_the_start_eV": {"r²SCAN": 0.02, "HSE06": -0.06, "DD-PBE0": -0.06, "HISS": -0.13, "HSE06, relaxed": -0.07}, "barrier_eV": {"r²SCAN": 1.05, "HSE06": 1.03, "DD-PBE0": 1.04, "HISS": 1.01, "HSE06, relaxed": 1.03}, "barrier's_range_across_methods": {"eV": 0.03, "percent_of_their_mean": 3}, "zero-point_change_eV": 0.0, "rates": {"100 °C": {"prefactor_THz": 30.0, "log10_of_the_rate_per_second": {"r²SCAN": -0.7, "HSE06": -0.5, "DD-PBE0": -0.5, "HISS": -0.2, "HSE06, relaxed": -0.4}, "range_in_decades": 0.5}, "250 °C": {"prefactor_THz": 34.0, "log10_of_the_rate_per_second": {"r²SCAN": 3.4, "HSE06": 3.6, "DD-PBE0": 3.5, "HISS": 3.8, "HSE06, relaxed": 3.6}, "range_in_decades": 0.3}, "400 °C": {"prefactor_THz": 35.0, "log10_of_the_rate_per_second": {"r²SCAN": 5.7, "HSE06": 5.8, "DD-PBE0": 5.8, "HISS": 6.0, "HSE06, relaxed": 5.8}, "range_in_decades": 0.3}}}, {"hop": "the vacancy moves", "saddles_on_the_way": 5, "at_the_highest": "a rearrangement on the way", "film's_change": {"furthest_move": "Zn by 2.59 Å", "move_over_0.5_Å": "6 Zn and 9 O", "bonds_broken": "1 In–O and 10 Zn–O", "bonds_made": "11 Zn–O"}, "saddle": {"its_unstable_mode_moves_most": "Zn", "moving_O's_metals": "Zn at 1.87 Å (3 O), Zn at 1.99 Å (4 O), Zn at 2.02 Å (4 O)", "atoms_within_3.5_Å_of_the_moving_O_xyz": "O 0.00 0.00 0.00; Zn -1.51 -0.60 0.93; Zn 1.57 -0.96 0.75; Zn 0.70 1.88 -0.25; Zn -0.83 1.06 -2.29; Zn -0.61 -1.84 -1.97; O 0.28 -0.39 -2.87; O 2.97 -0.75 -0.67; O 2.38 1.93 0.79; O -3.20 0.35 0.89; Zn 2.24 -0.63 -2.45; O 1.63 -2.95 0.43; O -0.92 3.27 -0.12; O 0.67 2.51 -2.26", "imaginary_wavenumber_cm⁻¹": 36}, "end": {"metals_about_the_emptied_site": "InZn3"}, "end_over_the_start_eV": {"r²SCAN": 0.86, "HSE06": 0.94, "DD-PBE0": 0.95, "HISS": 1.09, "HSE06, relaxed": 0.94}, "barrier_eV": {"r²SCAN": 1.22, "HSE06": 1.31, "DD-PBE0": 1.32, "HISS": 1.5, "HSE06, relaxed": 1.31}, "barrier's_range_across_methods": {"eV": 0.27, "percent_of_their_mean": 21}, "zero-point_change_eV": -0.07, "rates": {"100 °C": {"prefactor_THz": 220.0, "log10_of_the_rate_per_second": {"r²SCAN": -2.2, "HSE06": -3.4, "DD-PBE0": -3.5, "HISS": -5.9, "HSE06, relaxed": -3.4}, "range_in_decades": 3.7}, "250 °C": {"prefactor_THz": 170.0, "log10_of_the_rate_per_second": {"r²SCAN": 2.5, "HSE06": 1.6, "DD-PBE0": 1.5, "HISS": -0.2, "HSE06, relaxed": 1.6}, "range_in_decades": 2.6}, "400 °C": {"prefactor_THz": 160.0, "log10_of_the_rate_per_second": {"r²SCAN": 5.0, "HSE06": 4.4, "DD-PBE0": 4.3, "HISS": 3.0, "HSE06, relaxed": 4.4}, "range_in_decades": 2.0}}}, {"hop": "the vacancy moves", "saddles_on_the_way": 2, "film's_change": {"furthest_move": "O by 2.38 Å", "move_over_0.5_Å": "4 O and 6 Zn", "bonds_broken": "8 Zn–O", "bonds_made": "9 Zn–O"}, "saddle": {"its_unstable_mode_moves_most": "O", "moving_O's_metals": "Zn at 1.84 Å (4 O), Zn at 1.95 Å (4 O), In at 2.11 Å (5 O)", "atoms_within_3.5_Å_of_the_moving_O_xyz": "O 0.00 0.00 0.00; Zn 1.73 0.23 0.58; Zn -0.72 -1.81 0.11; In -1.66 0.96 -0.87; O -2.56 -0.84 -0.04; O 0.70 -2.84 -0.73; O -0.37 2.81 -1.07; O -1.12 0.73 -2.90; O 2.03 2.19 1.22; Zn 0.73 0.14 -3.20; O 2.24 -0.35 2.50; Zn 0.52 2.49 2.24; Zn 1.46 3.10 -0.42; Zn -1.67 -1.40 2.72", "imaginary_wavenumber_cm⁻¹": 66}, "end": {"metals_about_the_emptied_site": "InZn3"}, "end_over_the_start_eV": {"r²SCAN": 1.26, "HSE06": 1.25, "DD-PBE0": 1.25, "HISS": 1.2, "HSE06, relaxed": 1.24}, "barrier_eV": {"r²SCAN": 1.6, "HSE06": 1.59, "DD-PBE0": 1.59, "HISS": 1.47, "HSE06, relaxed": 1.58}, "barrier's_range_across_methods": {"eV": 0.13, "percent_of_their_mean": 8}, "zero-point_change_eV": 0.05, "rates": {"100 °C": {"prefactor_THz": 0.64, "log10_of_the_rate_per_second": {"r²SCAN": -9.8, "HSE06": -9.7, "DD-PBE0": -9.7, "HISS": -8.1, "HSE06, relaxed": -9.6}, "range_in_decades": 1.7}, "250 °C": {"prefactor_THz": 0.83, "log10_of_the_rate_per_second": {"r²SCAN": -3.5, "HSE06": -3.4, "DD-PBE0": -3.4, "HISS": -2.3, "HSE06, relaxed": -3.3}, "range_in_decades": 1.2}, "400 °C": {"prefactor_THz": 0.93, "log10_of_the_rate_per_second": {"r²SCAN": 0.0, "HSE06": 0.1, "DD-PBE0": 0.0, "HISS": 1.0, "HSE06, relaxed": 0.1}, "range_in_decades": 1.0}}}]}, {"charge": "0", "start": {"vacant_O_site_in_the_perfect_film": {"its_metals_(and_how_many_O_each_has)": "Zn at 1.88 Å (4 O), Zn at 1.98 Å (4 O), Zn at 2.12 Å (4 O), In at 2.30 Å (6 O)", "Bader_charge_e": -1.27, "electron's_potential_energy_over_the_mean_at_O_eV": -0.1}, "trapped_electrons": {"of_the_highest_filled_level": "Zn with 2 O has 20% (and gains 0.61 e), Zn with 2 O has 18% (and gains 0.51 e)", "closest_of_those_metals": "Zn–Zn at 2.36 Å, against 3.32 in the perfect film"}}, "search": "13 relaxations at neighbouring places, 13 NEBs and 14 saddles", "ionising": "It can give electrons to the conduction band. In r²SCAN the lowest such way found has its top 0.61 eV over the start. That is only an upper bound, and has no rate, since the band lies well over its true edge at this k-point. That way is lower than any hop that was found at this charge, so in r²SCAN it would probably ionise first.", "hops": [{"hop": "the vacancy moves", "saddles_on_the_way": 1, "film's_change": {"furthest_move": "O by 3.15 Å", "move_over_0.5_Å": "1 O and 1 Zn", "bonds_broken": "2 In–O", "bonds_made": "4 Zn–O"}, "saddle": {"its_unstable_mode_moves_most": "O", "moving_O's_metals": "Zn at 1.84 Å (3 O), In at 2.10 Å (5 O), Zn at 2.49 Å (4 O)", "atoms_within_3.5_Å_of_the_moving_O_xyz": "O 0.00 0.00 0.00; Zn 1.62 0.22 -0.85; In -1.08 1.15 1.38; Zn -0.16 -1.77 1.74; O -1.79 -0.82 2.02; O 0.28 2.79 0.87; Zn 1.00 -2.74 -0.82; O 2.08 -1.47 -1.81; O -0.95 -2.92 -0.76; Zn -2.25 -1.69 -1.57; O 1.36 -2.69 1.16; In -0.01 3.11 -1.14; O 0.11 1.87 -2.87; Zn 2.30 0.18 2.56", "imaginary_wavenumber_cm⁻¹": 148}, "end": {"trapped_electrons": {"of_the_highest_filled_level": "In with 4 O has 11% (and gains 0.37 e), In with 4 O has 10% (and gains 0.36 e), In with 5 O has 7% (and gains 0.23 e)", "closest_of_those_metals": "In–In at 3.04 Å, against 3.09 in the perfect film"}, "metals_about_the_emptied_site": "In3Zn"}, "end_over_the_start_eV": {"r²SCAN": 0.14, "HSE06": 0.2, "DD-PBE0": 0.24, "HISS": 0.49, "HSE06, relaxed": 0.2}, "barrier_eV": {"r²SCAN": 1.53, "HSE06": 1.75, "HSE06, relaxed": 1.71}, "barrier's_range_across_methods": {"eV": 0.22, "percent_of_their_mean": 13}, "zero-point_change_eV": -0.09, "notes": ["At the saddle, in DD-PBE0 and HISS, the electrons lie in the conduction band, so there is no value.", "At the saddle, in r²SCAN, HSE06 and relaxed HSE06, the highest filled level lies over the conduction edge or within 0.3 eV of it, so in a larger cell the band may take its electrons.", "At the saddle, in DD-PBE0 and HISS, two electrons are unpaired, though the structure was found without spin.", "At the saddle, the program warns of gap_may_close in DD-PBE0 and HISS.", "At the end, in r²SCAN, the highest filled level lies over the conduction edge or within 0.3 eV of it, so in a larger cell the band may take its electrons."]}]}], "note_on_the_runs": "A run of rough relaxations has up to four, with the time of all and the steps of the longest.", "run_times": ["rough r²SCAN relaxations of a search, in our DFT code, 10 runs (149 atoms): 48 to 628 s each on 4 vCPUs (AMD EPYC, Intel Xeon).", "rough r²SCAN bands, with their saddles and descents, in our DFT code, 61 runs (149 atoms): 88 to 2,922 s each on 8 vCPUs (AMD EPYC, Intel Xeon).", "rough r²SCAN bands, with their saddles and descents, in our DFT code, 24 runs (149 atoms): 146 to 3,585 s each on 4 vCPUs (AMD EPYC, Intel Xeon).", "a rough r²SCAN saddle and its descents, in our DFT code, 7 runs (149 atoms): 257 to 495 s each on 4 vCPUs (AMD EPYC, AMD EPYC 9755, Intel Xeon).", "r²SCAN saddle search and single point, in our DFT code, 6 runs (149 atoms): 240 to 562 s each on 8 vCPUs (AMD EPYC, AMD EPYC 9755, Intel Xeon).", "single points in HSE06, DD-PBE0, HISS, with the search for lower states, in our DFT code, 10 runs (149 atoms): 36 to 224 s each on one H100.", "HSE06 saddle search and single point, in our DFT code, 5 runs (149 atoms): 20 to 36 s each on one H100.", "r²SCAN relaxation and single point, in our DFT code, 5 runs (149 atoms): 195 to 391 s each on 8 vCPUs (AMD EPYC, AMD EPYC 9755, Intel Xeon).", "HSE06 relaxation and single point, in our DFT code, 5 runs (149 atoms): 18 to 26 s each on one H100.", "the whole cell's rough r²SCAN force constants, by finite differences, in our DFT code, 7 runs (149 atoms): 131 to 161 s each on one H100."]}